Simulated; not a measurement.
{"title": "Os dissolved in ordered Ti₂CN", "series": ["Guests in ordered Ti₂CN, between the sites", "Guests in ordered Ti₂CN, on the C site", "Guests in ordered Ti₂CN, on the N site", "Guests in ordered Ti₂CN, on the Ti site", "Os in conducting nitrides, between the sites", "Os in conducting nitrides, on a metal's site", "Os in conducting nitrides, on a non-metal's site"], "method": "Plane-wave PAW DFT in our DFT code, in a neutral periodic cell of the ideal crystal, of fixed size, at 0 K, with no zero-point energy or spin–orbit coupling. The learned potential PET-OMat-S 1.0 proposed starting structures, and gives none of the values. r²SCAN relaxed them with quicker settings: a 2×2×2 k-mesh, a smearing of 0.2 eV, coarser grids, larger cores for a host's late metals, and plane waves that fade out around 390 eV. r²SCAN's energies are single points at those structures, on a 6×6×6 mesh (interpolated from a coarser one) with that cutoff at 570 eV and a search for lower electronic and magnetic states, and are extrapolated from a smearing of 0.1 eV to none. PBEsol, RPBE and optB86b-vdW gave single points on the coarse mesh, with spin only where r²SCAN has moments and with those structures stretched to each one's own lattice, and take r²SCAN's correction for the mesh.", "definitions": "A solution energy is that of putting one guest atom in the crystal, and is positive where that costs energy. The guest comes from hexagonal close-packed Os. A removed host atom joins its own pure element (hexagonal close-packed Ti; diamond; N₂ gas), so energies for different sites aren't for one equilibrium. A relaxation volume is by how much the defect would swell the crystal at a fixed shape (which the bulk modulus also assumes), from the cell's pressure. The strain energy is roughly what that swelling would take off the solution energy, and hasn't been taken off.", "known_errors": "These solution energies haven't been checked against measurements. In tests, a final mesh 1.6 times as dense moved 9 solution energies by 0.03 eV on average (0.9% of their size, and 0.06 eV at most). Cells of twice the size moved 15 solution energies by 0.05 eV on average (1.4% of their size, and 0.19 eV at most). VASP in our DFT code's place moved 9 solution energies by 0.01 eV on average (0.3% of their size, and 0.03 eV at most).", "host": {"name": "ordered Ti₂CN", "structure": "rock salt with C and N in the γ-LiFeO₂ order, as a model of the random alloy", "space_group": "I4_1/amd (141)", "r²SCAN lattice constants, Å": [4.272, 4.272, 8.582], "r²SCAN bulk modulus, GPa": 280, "supercell": "128 sites, at least 12.08 Å from their images", "formation energy, eV per atom": {"r²SCAN": -1.54, "PBEsol": -1.47, "RPBE": -1.24, "optB86b-vdW": -1.49}, "r²SCAN mean Bader charges, e": {"Ti": 1.83, "C": -1.9, "N": -1.76}}, "sites": {"on the Ti site": {"solution energy, eV": {"against pure Ti": {"r²SCAN": 4.69, "PBEsol": 4.53, "RPBE": 4.39, "optB86b-vdW": 4.55}}, "agreement": "r²SCAN, PBEsol, RPBE and optB86b-vdW put it from 4.39 to 4.69 eV, a spread of 6% of r²SCAN's value.", "in r²SCAN": {"guest's nearest atoms' distances, Å": {"C": [2.06, 2.16, 2.16], "N": [2.16, 2.16, 2.29]}, "guest's Bader charge, e": 0.97, "guest's Bader volume, Å³": 13.1, "guest's moment, μB": 0.0, "relaxation volume, Å³": 0.2, "those distances in the perfect crystal, Å": {"C": [2.12, 2.14, 2.14], "N": [2.14, 2.14, 2.17]}, "guest's distance from the site, Å": 0.13, "largest move of a host atom, Å": 0.06, "strain energy of the fixed cell, eV": 0.0, "atoms around the guest (x y z from it, Å)": "C 0.00 0.00 2.06; C 0.00 -2.15 -0.15; C 0.00 2.15 -0.15; N -2.16 0.00 -0.14; N 2.16 0.00 -0.14; N 0.00 0.00 -2.29; Ti 0.00 -2.14 1.96; Ti 0.00 2.14 1.96; Ti -2.14 0.00 2.01; Ti 2.15 0.00 2.01; Ti -2.13 -2.12 -0.17; Ti -2.13 2.12 -0.17; Ti 2.13 -2.12 -0.17; Ti 2.13 2.12 -0.17; Ti 0.00 -2.12 -2.28; Ti 0.00 2.12 -2.28; Ti -2.13 0.00 -2.33; Ti 2.14 0.00 -2.33"}}, "on the C site": {"solution energy, eV": {"against pure C": {"r²SCAN": 8.0, "PBEsol": 7.88, "RPBE": 7.53, "optB86b-vdW": 7.7}}, "agreement": "r²SCAN, PBEsol, RPBE and optB86b-vdW put it from 7.53 to 8.00 eV, a spread of 6% of r²SCAN's value.", "in r²SCAN": {"guest's nearest atoms' distances, Å": {"Ti": [2.31, 2.31, 2.32, 2.32, 2.34, 2.34]}, "guest's Bader charge, e": -1.34, "guest's Bader volume, Å³": 18.6, "guest's moment, μB": 0.0, "relaxation volume, Å³": 15.2, "those distances in the perfect crystal, Å": {"Ti": [2.12, 2.12, 2.14, 2.14, 2.14, 2.14]}, "guest's distance from the site, Å": 0.0, "largest move of a host atom, Å": 0.22, "strain energy of the fixed cell, eV": 0.16, "atoms around the guest (x y z from it, Å)": "Ti 0.00 2.31 0.01; Ti 0.00 -2.31 0.01; Ti 2.32 0.00 -0.01; Ti -2.32 0.00 -0.01; Ti 0.00 0.00 2.34; Ti 0.00 0.00 -2.34; C 0.00 -2.16 2.17; C 0.00 2.16 2.17; C -2.16 0.00 -2.17; C 2.16 0.00 -2.17; N -2.17 -2.17 0.00; N -2.17 2.17 0.00; N 2.17 -2.17 0.00; N 2.17 2.17 0.00; N 0.00 -2.17 -2.18; N 0.00 2.17 -2.18; N -2.17 0.00 2.18; N 2.17 0.00 2.18"}}, "on the N site": {"solution energy, eV": {"against pure N": {"r²SCAN": 9.61, "PBEsol": 9.61, "RPBE": 8.47, "optB86b-vdW": 9.47}}, "agreement": "r²SCAN, PBEsol, RPBE and optB86b-vdW put it from 8.47 to 9.61 eV, a spread of 12% of r²SCAN's value.", "in r²SCAN": {"guest's nearest atoms' distances, Å": {"Ti": [2.2, 2.24, 2.25, 2.68, 2.68, 2.76, 2.86], "C": [2.32, 2.33], "N": [2.55]}, "guest's Bader charge, e": -1.04, "guest's Bader volume, Å³": 18.2, "guest's moment, μB": 0.0, "relaxation volume, Å³": 17.6, "those distances in the perfect crystal, Å": {"Ti": [2.14, 2.14, 2.14, 2.14, 2.17, 2.17]}, "guest's distance from the site, Å": 0.78, "largest move of a host atom, Å": 0.52, "strain energy of the fixed cell, eV": 0.22, "atoms around the guest (x y z from it, Å)": "Ti -2.01 -0.59 -0.67; Ti 0.67 -0.60 2.05; Ti 0.67 2.08 -0.55; C -1.55 -0.43 1.67; C -1.56 1.67 -0.45; N 0.57 1.76 1.76; Ti 0.51 -2.59 -0.43; Ti 0.53 -0.40 -2.59; Ti 2.70 -0.40 -0.39; Ti -1.56 1.70 1.68; C -1.67 -2.61 -0.45; N -1.68 -0.43 -2.64; C 0.54 1.78 -2.60; N 0.55 -2.60 1.80; C 2.70 1.77 -0.43; C 2.70 -0.42 1.77; Ti -1.63 -2.54 1.69; Ti -1.61 1.74 -2.55"}}, "added, as an interstitial": {"solution energy, eV": {"r²SCAN": 10.08, "PBEsol": 10.06, "RPBE": 9.42, "optB86b-vdW": 9.93}, "agreement": "r²SCAN, PBEsol, RPBE and optB86b-vdW put it from 9.42 to 10.08 eV, a spread of 7% of r²SCAN's value.", "in r²SCAN": {"form": "The guest lies off the sites, 1.05 Å from the nearest. Empty or shared site: Ti (1.0 Å from the guest). An atom of Ti (2.1 Å from the guest) lies off the sites, 1.89 Å from an atom of N.", "guest's nearest atoms' distances, Å": {"N": [1.92], "C": [1.92, 1.96], "Ti": [2.1, 2.43, 2.48]}, "guest's Bader charge, e": 0.16, "guest's Bader volume, Å³": 13.9, "guest's moment, μB": 0.0, "relaxation volume, Å³": 26.3, "atoms around the guest (x y z from it, Å)": "N 0.54 -1.71 0.67; C 0.50 0.68 -1.73; C -1.74 0.67 0.61; Ti 0.96 1.35 1.29; Ti 0.59 -1.61 -1.72; Ti -1.79 -1.57 0.70; Ti -1.73 0.75 -1.65; N -1.66 -1.51 -1.58; C 2.78 0.74 0.70; Ti 2.64 -1.44 0.67; Ti 2.64 0.69 -1.46; N 0.53 0.71 3.01; N 0.54 3.07 0.64; Ti 0.51 -1.45 2.81; Ti 0.51 2.82 -1.53; Ti -1.65 0.68 2.77; Ti -1.63 2.84 0.66; N 2.65 -1.47 -1.53", "strain energy of the fixed cell, eV": 0.48}}}, "run_times": ["r²SCAN relaxation of the perfect supercell, in our DFT code (128 atoms): 63 s on 16 vCPUs (AMD EPYC).", "r²SCAN single points at the full cutoff, on the fine mesh with a search for lower electronic states, and on the coarse mesh, in our DFT code, 9 runs (128 to 129 atoms): 40 to 52 s each on one H100.", "single points in PBEsol, RPBE, optB86b-vdW, in our DFT code, 5 runs (128 to 129 atoms): 10 to 30 s each on one H100.", "relaxations of a reference crystal or molecule in each functional, in our DFT code, 10 runs (2 to 8 atoms): 7 to 167 s each on 8 vCPUs (AMD EPYC).", "a search for single sites' forms with the learned potential PET-OMat-S 1.0, which only proposes structures, 3 runs (128 atoms): 49 to 98 s each on 4 vCPUs (AMD EPYC, Intel Xeon).", "r²SCAN relaxations of one site, in our DFT code, 3 runs (128 atoms): 221 to 500 s each on 8 vCPUs (AMD EPYC 9755).", "a search for forms and paths with the learned potential PET-OMat-S 1.0, which only proposes structures (129 atoms): 869 s on 8 vCPUs (Intel Xeon).", "a stretch of the search for the lowest path, which is many r²SCAN relaxations and elastic bands, in our DFT code (129 atoms): 281 s on one H100."]}